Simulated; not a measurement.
{"material": "P4₂/mbc PdSe(001) on I-42d CdGeAs₂(100)", "family": "junctions of semiconductors and insulators", "design": {"substrate": "CdGeAs2", "film": "PdSe", "fit": 1}, "method": "One abrupt interface between two stoichiometric slabs in vacuum, at 0 K, with the film strained to the substrate. Indices are on the axes of each space group's standard setting. Each crystal was relaxed beforehand in r²SCAN+rVV10 in VASP. The learned potential PET-MAD ranked its faces and endings, and with D3 chose the arrangement, and but for magnetic metals and some other magnets set the film's thinning and inner displacements and each slab's far face, which DFT holds as they are. r²SCAN+rVV10 in our DFT code (PAW, 480 eV, dipole correction) relaxed up to 6 Å on each side of the interface, and the same atoms of each slab alone, for up to three pairs of endings. The values are those of the pair with the highest work of separation less the cost of its two cuts, which is the potential's less what the bare slabs gain in DFT. Band edges are those of the unstrained bulk crystals in HSE06, plus any spin–orbit shift from r²SCAN in VASP, lined up by the atoms' potentials in each slab's middle, and followed to the interface along any field there.", "check_against_measurements": {"summary": "The valence offsets were compared with published measurements on 103 pairs, whatever face was measured, and the conduction offsets on 40, many of them derived from measured gaps. They were 0.91 and 0.93 eV off (root mean square). Half of the valence offsets were within 0.38 eV, but 19 missed by over 1 eV, and the worst by 3.9 eV. Sorted afterwards, those with a face that is said to be made neutral by a partly filled plane, or with a warning of a field, did no better than predicting no change, and those with a gap of over 6 eV were about 1.2 eV off. The work and the dipole are unchecked. About a fifth of the library was added after this comparison: most of its magnets, ordered alloys and semimetals, every crystal of over 24 atoms, and those with Pr, Nd or a noble gas.", "properties": {"valence offset": {"bar": "missed, with a mean error in a change of 0.92 eV, against a bar of 0.35 and 1.76 for predicting no change", "least_change_taken_as_resolved": "0.95 eV"}, "conduction offset": {"bar": "missed, with a mean error in a change of 0.70 eV, against a bar of 0.35 and 1.42 for predicting no change", "least_change_taken_as_resolved": "0.95 eV"}}}, "warnings": ["Only those faces of PdSe that have small cells were tried, so it may have one of lower energy.", "Nothing tests how far the two crystals would react in time, or whether this interface could be grown. Other faces, endings or oxygen contents can give very different values."], "caution": "Some of these results are doubtful; see the notes after them.", "substrate": {"formula": "CdGeAs2", "space_group": "I-42d", "lattice_lengths_A": [5.96, 5.96, 11.266], "face": "(100)", "cells_in_the_ending": 1, "outer_planes_before_relaxing": "CdGe, As₃ at 1.4 Å, As at 1.7 Å, Cd₂Ge₂ at 3.0 Å (the cut goes through a plane of Cd₂Ge₂, and leaves it partly filled, with CdGe)", "on_the_relaxed_bare_face": "each element's outermost atom lies at a depth of 0.0 Å for Ge, 1.2 Å for Cd and 1.2 Å for As", "hse06_gap_eV": 0.45, "r2scan_rvv10_gap_without_spin_orbit_coupling_eV": 0.15, "spin_orbit_coupling_included": true, "bare_ionisation_energy_eV": 4.67, "bare_electron_affinity_eV": 4.22}, "film": {"formula": "PdSe", "space_group": "P4_2/mbc", "lattice_lengths_A": [11.649, 11.649, 7.026], "face": "(001)", "cells_in_the_ending": 1, "outer_planes_before_relaxing": "Pd₄, Pd₄Se₈ at 1.7 Å, Se₄ at 1.9 Å (the cut goes through a plane of Pd₈, and leaves it partly filled, with Pd₄)", "on_the_relaxed_bare_face": "each element's outermost atom lies at a depth of 0.0 Å for Pd and 0.1 Å for Se", "note": "The lattice lengths are the unstrained crystal's, and the bare levels the strained film's.", "hse06_gap_eV": 0.91, "r2scan_rvv10_gap_without_spin_orbit_coupling_eV": 0.36, "spin_orbit_coupling_included": true, "bare_ionisation_energy_eV": 6.02, "bare_electron_affinity_eV": 5.11}, "fit": "1 cell of PdSe(001) on 2 of CdGeAs₂(100), with [010] along [001], in 134.3 Å² and 296 atoms; the film is strained by +2.3% and −3.3% in the plane and +0.9% along its normal", "values": {"valence_offset_eV": -0.43, "conduction_offset_eV": 0.03, "work_of_separation_J_per_m2": 1.05, "shortest_distance_across_A": 2.39, "interface_dipole_eV": 0.92, "alignment": "between types I and II, as the two conduction edges are nearly level"}, "standard_errors": {"work_of_separation_J_per_m2": 0.03, "valence_offset_eV": 0.01, "conduction_offset_eV": 0.01, "interface_dipole_eV": 0.14, "shortest_distance_across_A": 0.01}, "definitions": {"valence_offset_eV": "The film's valence edge less the substrate's.", "conduction_offset_eV": "The film's conduction edge less the substrate's.", "work_of_separation_J_per_m2": "The energy to part the interface into two relaxed slabs, with the film still strained.", "shortest_distance_across_A": "The shortest distance between an atom of the substrate and one of the film.", "interface_dipole_eV": "How far joining raises the film's levels against the substrate's, from where a common vacuum level puts them.", "standard_errors": "Rough allowances for tied endings, a field in a slab, charge in r²SCAN's bands or a semimetal's gap on the k-mesh. They aren't statistical, and leave out the method's own error."}, "search": ["the learned potential PET-MAD, with D3's dispersion, relaxed 32 placings of 2 pairs of endings, and has a work of separation of 1.11 J/m² for this one", "CdGeAs₂ ends, before relaxing and in one cell of its face, in CdGe, As₃ at 1.4 Å, As at 1.7 Å, Cd₂Ge₂ at 3.0 Å (the cut goes through a plane of Cd₂Ge₂, and leaves it partly filled, with CdGe)", "PdSe ends, before relaxing and in one cell of its face, in Pd₄, Pd₄Se₈ at 1.7 Å, Se₄ at 1.9 Å (the cut goes through a plane of Pd₈, and leaves it partly filled, with Pd₄)"], "other_endings": ["in the same DFT with CdGeAs₂ ending in As₂, Cd₂Ge₂ at 1.5 Å, As₃ at 2.9 Å (the cut goes through a plane of As₄, and leaves it partly filled, with As₂), which ranks 0.02 J/m² behind: valence offset −0.41 eV, conduction offset +0.04 eV, dipole +0.64 eV and work of separation 0.99 J/m², with a bare ionisation energy of 4.97 eV for CdGeAs₂ and Se–As nearest across (its joined cell's furthest atom, of Cd, moved 1.86 Å; less sure, for a field in a slab, states deep in a bare slab's gap, a rearranged joined cell, a rearranged bare slab and the start of a reaction or of mixing)", "another pair of endings ties with the first, in this ranking or in the potential's alone, so its values could have come first"], "bonding": "shortest distance across 2.39 Å (Pd–As, the film's atom first); contacts within 1.17 times their covalent radii and 0.7 Å of both atoms' shortest: Pd–As 6.7 per nm² at 2.39–2.86 Å, Se–Ge 3.0 per nm² at 2.44–2.72 Å, Se–As 0.7 per nm² at 2.46 Å, Pd–Ge 1.5 per nm² at 2.49–2.53 Å, Pd–Cd 3.0 per nm² at 2.68–2.97 Å, Se–Cd 2.2 per nm² at 2.70–3.01 Å", "structure": {"cell_A": [[0.0, 11.266, 0.0], [-11.92, 0.0, 0.0], [0.0, 0.0, 61.44]], "symbols": "Cd Ge As As As As Cd Cd Ge Ge As As As As Cd Cd Ge Ge As As As As Cd Cd Ge Ge As As As As Cd Cd Ge Ge As As As As Cd Cd Ge Ge As As As As Cd Cd Ge Ge As As As As Cd Cd Ge Ge As As As As Cd Ge Cd Ge As As As As Cd Cd Ge Ge As As As As Cd Cd Ge Ge As As As As Cd Cd Ge Ge As As As As Cd Cd Ge Ge As As As As Cd Cd Ge Ge As As As As Cd Cd Ge Ge As As As As Cd Cd Ge Ge As As As As Cd Ge Pd Pd Pd Pd Se Se Se Se Pd Pd Pd Pd Se Se Se Se Se Se Se Se Pd Pd Pd Pd Pd Pd Pd Pd Se Se Se Se Pd Pd Pd Pd Se Se Se Se Se Se Se Se Pd Pd Pd Pd Pd Pd Pd Pd Se Se Se Se Pd Pd Pd Pd Se Se Se Se Se Se Se Se Pd Pd Pd Pd Pd Pd Pd Pd Se Se Se Se Pd Pd Pd Pd Se Se Se Se Se Se Se Se Pd Pd Pd Pd Pd Pd Pd Pd Se Se Se Se Pd Pd Pd Pd Se Se Se Se Se Se Se Se Pd Pd Pd Pd Pd Pd Pd Pd Se Se Se Se Pd Pd Pd Pd Se Se Se Se Se Se Se Se Pd Pd Pd Pd Pd Pd Pd Pd Se Se Se Se Pd Pd Pd Pd Se Se Se Se Se Se Se Se Pd Pd Pd Pd", "substrate_atoms": 128, "positions_from_the_learned_potential_A": [[-2.93, 8.52, 7.94], [-3.58, 1.93, 6.59], [-3.74, 3.55, 8.32], [-2.01, 1.73, 8.48], [-1.0, 6.93, 8.16], [-4.76, 10.2, 8.48], [-11.82, 2.87, 9.82], [-2.79, 5.8, 9.78], [-0.07, 8.48, 9.8], [-3.06, 0.02, 9.93], [-1.52, 9.88, 11.2], [-4.64, 7.05, 11.28], [-4.35, 1.42, 11.42], [-1.48, 4.24, 11.48], [-2.98, 8.45, 12.82], [-0.0, 11.27, 12.82], [-2.98, 2.82, 12.82], [-0.0, 5.63, 12.82], [-4.47, 4.22, 14.14], [-1.66, 1.41, 14.31], [-1.32, 7.04, 14.31], [-4.47, 9.86, 14.49], [-0.0, 2.82, 15.8], [-2.98, 5.63, 15.8], [-0.0, 8.45, 15.8], [-2.98, 11.27, 15.8], [-1.49, 9.86, 17.12], [-4.64, 7.04, 17.29], [-4.3, 1.41, 17.29], [-1.49, 4.22, 17.47], [-2.98, 8.45, 18.78], [-0.0, 11.27, 18.78], [-2.98, 2.82, 18.78], [-0.0, 5.63, 18.78], [-4.47, 4.22, 20.1], [-1.66, 1.41, 20.27], [-1.32, 7.04, 20.27], [-4.47, 9.86, 20.45], [-0.0, 2.82, 21.76], [-2.98, 5.63, 21.76], [-0.0, 8.45, 21.76], [-2.98, 11.27, 21.76], [-1.49, 9.86, 23.08], [-4.64, 7.04, 23.25], [-4.3, 1.41, 23.25], [-1.49, 4.22, 23.43], [-2.98, 8.45, 24.74], [-0.0, 11.27, 24.74], [-2.98, 2.82, 24.74], [-0.0, 5.63, 24.74], [-4.53, 4.12, 26.12], [-1.65, 1.4, 26.29], [-1.38, 6.96, 26.22], [-4.56, 9.77, 26.42], [-0.02, 2.9, 27.75], [-2.58, 5.08, 27.65], [-0.08, 8.5, 27.59], [-3.13, 11.24, 27.7], [-1.58, 9.83, 29.03], [-3.93, 6.86, 29.08], [-4.1, 1.59, 29.23], [-1.2, 4.22, 29.85], [-6.33, 0.29, 29.64], [-5.32, 5.39, 30.46], [-8.89, 8.52, 7.94], [-9.54, 1.93, 6.59], [-9.7, 3.55, 8.32], [-7.97, 1.73, 8.48], [-6.96, 6.93, 8.16], [-10.72, 10.2, 8.48], [-5.86, 2.87, 9.82], [-8.75, 5.8, 9.78], [-6.03, 8.48, 9.8], [-9.02, 0.02, 9.93], [-7.48, 9.88, 11.2], [-10.6, 7.05, 11.28], [-10.31, 1.42, 11.42], [-7.44, 4.24, 11.48], [-8.94, 8.45, 12.82], [-5.96, 11.27, 12.82], [-8.94, 2.82, 12.82], [-5.96, 5.63, 12.82], [-10.43, 4.22, 14.14], [-7.62, 1.41, 14.31], [-7.28, 7.04, 14.31], [-10.43, 9.86, 14.49], [-5.96, 2.82, 15.8], [-8.94, 5.63, 15.8], [-5.96, 8.45, 15.8], [-8.94, 11.27, 15.8], [-7.45, 9.86, 17.12], [-10.6, 7.04, 17.29], [-10.26, 1.41, 17.29], [-7.45, 4.22, 17.47], [-8.94, 8.45, 18.78], [-5.96, 11.27, 18.78], [-8.94, 2.82, 18.78], [-5.96, 5.63, 18.78], [-10.43, 4.22, 20.1], [-7.62, 1.41, 20.27], [-7.28, 7.04, 20.27], [-10.43, 9.86, 20.45], [-5.96, 2.82, 21.76], [-8.94, 5.63, 21.76], [-5.96, 8.45, 21.76], [-8.94, 11.27, 21.76], [-7.45, 9.86, 23.08], [-10.6, 7.04, 23.25], [-10.26, 1.41, 23.25], [-7.45, 4.22, 23.43], [-8.94, 8.45, 24.74], [-5.96, 11.27, 24.74], [-8.94, 2.82, 24.74], [-5.96, 5.63, 24.74], [-10.37, 4.27, 26.12], [-7.66, 1.35, 26.19], [-7.17, 7.08, 26.36], [-10.58, 9.78, 26.16], [-6.08, 2.69, 27.82], [-8.95, 5.77, 27.84], [-5.71, 8.29, 28.04], [-9.26, 0.02, 27.45], [-8.69, 9.37, 28.95], [-10.5, 7.5, 29.16], [-9.84, 1.44, 29.31], [-7.33, 4.4, 29.52], [-0.26, 0.5, 30.26], [-0.63, 6.54, 30.49], [-2.08, 7.68, 54.83], [-4.76, 8.19, 54.85], [-0.23, 5.45, 54.45], [-6.63, 10.41, 54.46], [-5.64, 6.38, 53.57], [-1.22, 9.52, 53.58], [-7.25, 1.29, 53.65], [-11.5, 3.32, 53.62], [-2.07, 3.55, 53.38], [-8.06, 6.55, 53.33], [-4.77, 1.05, 53.41], [-10.73, 9.35, 53.31], [-10.49, 6.91, 53.52], [-4.54, 3.45, 53.73], [-8.28, 8.99, 53.49], [-2.3, 1.16, 53.74], [-2.26, 5.99, 53.21], [-4.6, 9.88, 53.22], [-10.6, 0.51, 53.39], [-8.16, 4.12, 53.39], [-4.09, 6.52, 51.66], [-2.76, 9.41, 51.66], [-9.95, 3.74, 51.74], [-8.8, 0.91, 51.75], [-6.16, 3.89, 51.88], [-0.67, 0.8, 51.89], [-0.26, 6.4, 51.75], [-6.59, 9.52, 51.74], [-4.7, 9.9, 50.16], [-2.15, 6.05, 50.16], [-8.05, 4.24, 50.25], [-10.7, 0.44, 50.25], [-4.75, 1.05, 50.06], [-10.7, 9.28, 50.08], [-2.09, 3.62, 50.06], [-8.07, 6.67, 50.07], [-8.24, 9.09, 50.03], [-2.29, 1.2, 50.08], [-10.52, 6.85, 50.04], [-4.54, 3.48, 50.08], [-1.2, 9.23, 49.8], [-5.64, 6.72, 49.8], [-11.55, 3.59, 49.84], [-7.21, 1.09, 49.84], [-1.84, 7.49, 48.23], [-5.0, 8.46, 48.23], [-7.8, 2.83, 48.23], [-10.96, 1.85, 48.23], [-11.1, 5.37, 48.23], [-7.66, 10.57, 48.23], [-5.13, 4.94, 48.23], [-1.7, 11.01, 48.23], [-5.59, 6.72, 46.61], [-1.25, 9.23, 46.61], [-7.21, 1.09, 46.61], [-11.55, 3.59, 46.61], [-2.09, 3.63, 46.42], [-8.05, 6.68, 46.42], [-4.75, 1.05, 46.43], [-10.71, 9.27, 46.43], [-10.51, 6.85, 46.43], [-4.55, 3.46, 46.43], [-8.25, 9.1, 46.43], [-2.29, 1.22, 46.43], [-2.13, 6.05, 46.25], [-4.71, 9.9, 46.25], [-10.67, 0.42, 46.25], [-8.09, 4.27, 46.25], [-3.98, 6.54, 44.69], [-2.86, 9.41, 44.69], [-9.94, 3.77, 44.69], [-8.82, 0.91, 44.69], [-6.19, 3.93, 44.69], [-0.65, 0.75, 44.69], [-0.23, 6.38, 44.69], [-6.61, 9.56, 44.69], [-4.71, 9.9, 43.13], [-2.13, 6.05, 43.13], [-8.09, 4.27, 43.13], [-10.67, 0.42, 43.13], [-4.75, 1.05, 42.95], [-10.71, 9.27, 42.95], [-2.09, 3.63, 42.96], [-8.05, 6.68, 42.96], [-8.25, 9.1, 42.95], [-2.29, 1.22, 42.95], [-10.51, 6.85, 42.95], [-4.55, 3.46, 42.95], [-1.25, 9.23, 42.77], [-5.59, 6.72, 42.77], [-11.55, 3.59, 42.77], [-7.21, 1.09, 42.77], [-1.84, 7.49, 41.15], [-5.0, 8.46, 41.15], [-7.8, 2.83, 41.15], [-10.96, 1.85, 41.15], [-11.1, 5.37, 41.15], [-7.66, 10.57, 41.15], [-5.13, 4.94, 41.15], [-1.7, 11.01, 41.15], [-5.59, 6.72, 39.52], [-1.25, 9.23, 39.52], [-7.21, 1.09, 39.52], [-11.55, 3.59, 39.52], [-2.09, 3.63, 39.34], [-8.05, 6.68, 39.34], [-4.75, 1.05, 39.34], [-10.71, 9.27, 39.34], [-10.51, 6.85, 39.34], [-4.55, 3.46, 39.34], [-8.25, 9.1, 39.34], [-2.29, 1.22, 39.34], [-2.13, 6.05, 39.16], [-4.71, 9.9, 39.16], [-10.67, 0.42, 39.16], [-8.09, 4.27, 39.16], [-3.98, 6.54, 37.6], [-2.86, 9.41, 37.6], [-9.94, 3.77, 37.6], [-8.82, 0.91, 37.6], [-6.19, 3.93, 37.6], [-0.65, 0.75, 37.6], [-0.23, 6.38, 37.6], [-6.61, 9.56, 37.6], [-4.72, 9.81, 35.98], [-2.14, 6.05, 36.1], [-8.09, 4.2, 35.98], [-10.66, 0.4, 36.11], [-4.77, 0.99, 35.86], [-10.69, 9.27, 35.88], [-2.15, 3.64, 35.92], [-8.05, 6.63, 35.89], [-8.24, 9.05, 35.9], [-2.32, 1.23, 35.88], [-10.5, 6.84, 35.89], [-4.58, 3.41, 35.85], [-1.23, 9.33, 35.74], [-5.59, 6.65, 35.66], [-11.61, 3.58, 35.81], [-7.22, 1.08, 35.63], [-1.87, 7.55, 34.23], [-5.08, 8.37, 33.94], [-7.75, 2.8, 33.91], [-10.99, 1.84, 34.23], [-11.23, 5.34, 34.17], [-7.54, 10.46, 34.11], [-5.29, 4.81, 34.02], [-1.76, 11.07, 34.04], [-6.02, 6.53, 32.49], [-1.26, 9.21, 32.57], [-7.1, 0.94, 32.44], [-11.75, 3.54, 32.66], [-2.24, 3.65, 32.23], [-8.42, 6.47, 32.14], [-4.66, 0.89, 31.84], [-10.77, 9.13, 32.56], [-10.83, 6.73, 32.31], [-4.67, 3.46, 32.05], [-8.29, 8.93, 32.35], [-2.23, 1.19, 32.09], [-2.54, 6.17, 32.36], [-4.65, 9.58, 31.74], [-10.63, 0.26, 32.44], [-8.54, 4.06, 31.65], [-10.77, 3.54, 30.38], [-8.76, 10.98, 30.79], [-2.55, 8.18, 30.64], [-6.7, 8.98, 30.2]], "relaxed_positions_A": [[-2.93, 8.52, 7.94], [-3.58, 1.93, 6.59], [-3.74, 3.55, 8.32], [-2.01, 1.73, 8.48], [-1.0, 6.93, 8.16], [-4.76, 10.2, 8.48], [-11.82, 2.87, 9.82], [-2.79, 5.8, 9.78], [-0.07, 8.48, 9.8], [-3.06, 0.02, 9.93], [-1.52, 9.88, 11.2], [-4.64, 7.05, 11.28], [-4.35, 1.42, 11.42], [-1.48, 4.24, 11.48], [-2.98, 8.45, 12.82], [0.0, 11.27, 12.82], [-2.98, 2.82, 12.82], [0.0, 5.63, 12.82], [-4.47, 4.22, 14.14], [-1.66, 1.41, 14.31], [-1.32, 7.04, 14.31], [-4.47, 9.86, 14.49], [0.0, 2.82, 15.8], [-2.98, 5.63, 15.8], [0.0, 8.45, 15.8], [-2.98, 11.27, 15.8], [-1.49, 9.86, 17.12], [-4.64, 7.04, 17.29], [-4.3, 1.41, 17.29], [-1.49, 4.22, 17.47], [-2.98, 8.45, 18.78], [0.0, 11.27, 18.78], [-2.98, 2.82, 18.78], [0.0, 5.63, 18.78], [-4.47, 4.22, 20.1], [-1.66, 1.41, 20.27], [-1.32, 7.04, 20.27], [-4.47, 9.86, 20.45], [0.0, 2.82, 21.76], [-2.98, 5.63, 21.76], [0.0, 8.45, 21.76], [-2.98, 11.27, 21.76], [-1.49, 9.86, 23.08], [-4.64, 7.04, 23.25], [-4.3, 1.41, 23.25], [-1.49, 4.22, 23.43], [-2.98, 8.45, 24.74], [0.0, 11.27, 24.74], [-2.98, 2.82, 24.74], [0.0, 5.63, 24.74], [-4.53, 4.14, 26.1], [-1.65, 1.4, 26.27], [-1.38, 6.95, 26.21], [-4.57, 9.75, 26.43], [-0.06, 2.94, 27.77], [-2.59, 5.08, 27.65], [-0.1, 8.5, 27.58], [-3.13, 11.25, 27.67], [-1.61, 9.83, 29.01], [-3.93, 6.87, 29.1], [-4.08, 1.58, 29.22], [-1.2, 4.24, 29.83], [-6.25, 0.23, 29.64], [-5.3, 5.38, 30.52], [-8.89, 8.52, 7.94], [-9.54, 1.93, 6.59], [-9.7, 3.55, 8.32], [-7.97, 1.73, 8.48], [-6.96, 6.93, 8.16], [-10.72, 10.2, 8.48], [-5.86, 2.87, 9.82], [-8.75, 5.8, 9.78], [-6.03, 8.48, 9.8], [-9.02, 0.02, 9.93], [-7.48, 9.88, 11.2], [-10.6, 7.05, 11.28], [-10.31, 1.42, 11.42], [-7.44, 4.24, 11.48], [-8.94, 8.45, 12.82], [-5.96, 11.27, 12.82], [-8.94, 2.82, 12.82], [-5.96, 5.63, 12.82], [-10.43, 4.22, 14.14], [-7.62, 1.41, 14.31], [-7.28, 7.04, 14.31], [-10.43, 9.86, 14.49], [-5.96, 2.82, 15.8], [-8.94, 5.63, 15.8], [-5.96, 8.45, 15.8], [-8.94, 11.27, 15.8], [-7.45, 9.86, 17.12], [-10.6, 7.04, 17.29], [-10.26, 1.41, 17.29], [-7.45, 4.22, 17.47], [-8.94, 8.45, 18.78], [-5.96, 11.27, 18.78], [-8.94, 2.82, 18.78], [-5.96, 5.63, 18.78], [-10.43, 4.22, 20.1], [-7.62, 1.41, 20.27], [-7.28, 7.04, 20.27], [-10.43, 9.86, 20.45], [-5.96, 2.82, 21.76], [-8.94, 5.63, 21.76], [-5.96, 8.45, 21.76], [-8.94, 11.27, 21.76], [-7.45, 9.86, 23.08], [-10.6, 7.04, 23.25], [-10.26, 1.41, 23.25], [-7.45, 4.22, 23.43], [-8.94, 8.45, 24.74], [-5.96, 11.27, 24.74], [-8.94, 2.82, 24.74], [-5.96, 5.63, 24.74], [-10.39, 4.25, 26.11], [-7.66, 1.35, 26.22], [-7.16, 7.08, 26.37], [-10.59, 9.78, 26.16], [-6.07, 2.72, 27.83], [-8.95, 5.75, 27.81], [-5.72, 8.29, 28.06], [-9.31, 0.03, 27.47], [-8.69, 9.32, 28.94], [-10.49, 7.5, 29.13], [-9.89, 1.44, 29.33], [-7.33, 4.43, 29.56], [-0.26, 0.43, 30.32], [-0.64, 6.55, 30.51], [-2.09, 7.7, 54.87], [-4.76, 8.21, 54.88], [-0.23, 5.47, 54.48], [-6.63, 10.43, 54.49], [-5.64, 6.4, 53.61], [-1.22, 9.54, 53.62], [-7.26, 1.31, 53.68], [-11.51, 3.34, 53.65], [-2.07, 3.57, 53.42], [-8.06, 6.56, 53.37], [-4.78, 1.07, 53.44], [-10.73, 9.37, 53.35], [-10.5, 6.92, 53.55], [-4.54, 3.47, 53.76], [-8.29, 9.01, 53.52], [-2.3, 1.18, 53.77], [-2.26, 6.01, 53.25], [-4.6, 9.9, 53.26], [-10.6, 0.52, 53.43], [-8.16, 4.14, 53.43], [-4.09, 6.54, 51.69], [-2.76, 9.43, 51.69], [-9.95, 3.76, 51.78], [-8.81, 0.93, 51.79], [-6.17, 3.91, 51.92], [-0.67, 0.81, 51.92], [-0.27, 6.42, 51.78], [-6.59, 9.54, 51.77], [-4.7, 9.91, 50.2], [-2.15, 6.07, 50.2], [-8.05, 4.26, 50.28], [-10.71, 0.46, 50.28], [-4.76, 1.07, 50.1], [-10.7, 9.3, 50.11], [-2.09, 3.64, 50.1], [-8.07, 6.68, 50.1], [-8.24, 9.11, 50.06], [-2.3, 1.22, 50.12], [-10.53, 6.87, 50.08], [-4.55, 3.5, 50.11], [-1.21, 9.25, 49.84], [-5.64, 6.74, 49.84], [-11.56, 3.61, 49.88], [-7.21, 1.11, 49.88], [-1.85, 7.51, 48.27], [-5.0, 8.48, 48.27], [-7.8, 2.85, 48.27], [-10.96, 1.87, 48.27], [-11.1, 5.39, 48.27], [-7.67, 10.59, 48.27], [-5.14, 4.96, 48.27], [-1.71, 11.03, 48.27], [-5.59, 6.74, 46.65], [-1.25, 9.25, 46.65], [-7.21, 1.11, 46.65], [-11.55, 3.61, 46.65], [-2.1, 3.65, 46.46], [-8.06, 6.7, 46.46], [-4.75, 1.07, 46.46], [-10.71, 9.28, 46.46], [-10.51, 6.87, 46.47], [-4.55, 3.48, 46.47], [-8.25, 9.11, 46.47], [-2.29, 1.24, 46.47], [-2.13, 6.07, 46.29], [-4.71, 9.92, 46.29], [-10.67, 0.43, 46.29], [-8.09, 4.28, 46.29], [-3.98, 6.56, 44.73], [-2.86, 9.42, 44.73], [-9.94, 3.79, 44.73], [-8.82, 0.93, 44.72], [-6.19, 3.95, 44.72], [-0.65, 0.77, 44.72], [-0.23, 6.4, 44.73], [-6.61, 9.58, 44.73], [-4.72, 9.92, 43.16], [-2.13, 6.07, 43.16], [-8.09, 4.28, 43.16], [-10.68, 0.43, 43.16], [-4.75, 1.07, 42.99], [-10.71, 9.28, 42.99], [-2.1, 3.65, 42.99], [-8.06, 6.7, 42.99], [-8.25, 9.11, 42.98], [-2.29, 1.24, 42.98], [-10.51, 6.87, 42.98], [-4.55, 3.48, 42.98], [-1.25, 9.25, 42.8], [-5.59, 6.74, 42.8], [-11.55, 3.61, 42.8], [-7.21, 1.11, 42.8], [-1.85, 7.51, 41.18], [-5.0, 8.48, 41.18], [-7.8, 2.85, 41.18], [-10.96, 1.87, 41.18], [-11.1, 5.39, 41.18], [-7.67, 10.59, 41.18], [-5.14, 4.96, 41.18], [-1.71, 11.03, 41.18], [-5.59, 6.74, 39.56], [-1.25, 9.25, 39.56], [-7.21, 1.11, 39.56], [-11.55, 3.61, 39.56], [-2.1, 3.65, 39.37], [-8.06, 6.7, 39.37], [-4.75, 1.07, 39.37], [-10.71, 9.28, 39.37], [-10.51, 6.87, 39.38], [-4.55, 3.48, 39.38], [-8.25, 9.11, 39.38], [-2.29, 1.24, 39.38], [-2.13, 6.07, 39.2], [-4.71, 9.92, 39.2], [-10.67, 0.43, 39.2], [-8.09, 4.28, 39.2], [-3.98, 6.56, 37.64], [-2.86, 9.42, 37.64], [-9.94, 3.79, 37.64], [-8.82, 0.93, 37.64], [-6.19, 3.95, 37.64], [-0.65, 0.77, 37.64], [-0.23, 6.4, 37.64], [-6.61, 9.58, 37.64], [-4.71, 9.83, 36.01], [-2.15, 6.08, 36.13], [-8.1, 4.22, 36.02], [-10.66, 0.4, 36.14], [-4.76, 1.0, 35.89], [-10.69, 9.27, 35.89], [-2.15, 3.66, 35.97], [-8.05, 6.65, 35.93], [-8.24, 9.07, 35.92], [-2.31, 1.25, 35.91], [-10.5, 6.86, 35.92], [-4.58, 3.42, 35.88], [-1.23, 9.35, 35.77], [-5.6, 6.67, 35.7], [-11.61, 3.6, 35.85], [-7.21, 1.08, 35.66], [-1.87, 7.57, 34.24], [-5.05, 8.35, 33.96], [-7.75, 2.79, 33.95], [-11.04, 1.83, 34.25], [-11.23, 5.34, 34.2], [-7.52, 10.48, 34.11], [-5.31, 4.83, 34.06], [-1.74, 11.11, 34.05], [-6.04, 6.54, 32.53], [-1.24, 9.24, 32.6], [-7.08, 0.96, 32.43], [-11.76, 3.55, 32.69], [-2.24, 3.66, 32.32], [-8.43, 6.5, 32.17], [-4.67, 0.87, 31.92], [-10.74, 9.16, 32.62], [-10.84, 6.76, 32.33], [-4.66, 3.45, 32.12], [-8.27, 8.96, 32.38], [-2.24, 1.22, 32.11], [-2.57, 6.18, 32.39], [-4.64, 9.56, 31.74], [-10.55, 0.28, 32.47], [-8.55, 4.06, 31.66], [-10.77, 3.53, 30.42], [-8.69, 10.99, 30.73], [-2.55, 8.2, 30.68], [-6.73, 8.93, 30.25]], "largest_force_eV_per_A": 0.024}, "notes_on_the_results": {"known_limit": "Our DFT code often warns that a k-mesh, which is shifted off Γ, lacks the crystal's symmetry. For 107 bulk crystals with that warning, the HSE06 gaps were within 0.1 eV of VASP's. Its effect on the slabs is untested. ", "warnings": ["CdGeAs₂'s bare levels, and so the dipole, are those of its partly filled plane, and may be far from a real surface's. So may the line-up, where the crystals hardly bond.", "Alone, the slab of PdSe has states deep in its gap, as a face that isn't fully reconstructed does. Its bare levels, the dipole and the work may therefore be far from a real surface's, and so may the line-up where the crystals hardly bond.", "The joined cell has rearranged, moving an atom of As in CdGeAs₂ by 1.4 Å and an atom of Pd in PdSe by 2.9 Å, and another search could end elsewhere.", "The crystals have begun to react or mix, and the values include that. These atoms have lost at least half of their shortest bonds to their own crystal, and are bonded to the other: 1 As of CdGeAs₂ (from Ge to Pd).", "Alone, the slab of CdGeAs₂ has rearranged, moving an atom of Ge by 1.3 Å. Its bare levels are that slab's, and the work is measured against it.", "Alone, the slab of PdSe has rearranged, moving an atom of Pd by 3.9 Å. Its bare levels are that slab's, and the work is measured against it."]}, "run_times": ["structure search with the learned potential PET-MAD and D3 (296 atoms): 835 s on 16 vCPUs (AMD EPYC).", "r²SCAN+rVV10 potentials and edges of a bulk crystal in our DFT code, 2 runs (8 to 48 atoms): 8 to 15 s each on 16 vCPUs (AMD EPYC).", "HSE06 band edges of a bulk crystal in our DFT code (8 atoms): 21 s on 16 vCPUs (AMD EPYC).", "HSE06 band edges of a bulk crystal in our DFT code (48 atoms): 32 s on 60 vCPUs (AMD EPYC).", "r²SCAN+rVV10 relaxation of a slab in our DFT code, 2 runs (296 atoms): 1,533 to 2,060 s each on 60 vCPUs (Intel Xeon).", "r²SCAN+rVV10 single point of a slab in our DFT code, 2 runs (296 atoms): 447 to 483 s each on 60 vCPUs (Intel Xeon).", "r²SCAN+rVV10 relaxation of a slab in our DFT code, 3 runs (128 to 168 atoms): 385 to 1,793 s each on 16 vCPUs (Intel Xeon).", "r²SCAN+rVV10 single point of a slab in our DFT code, 3 runs (128 to 168 atoms): 122 to 266 s each on 16 vCPUs (Intel Xeon).", "r²SCAN+rVV10 relaxation of a slab in our DFT code, with no result as it stopped with an error, 4 runs: 716 to 794 s each on 16 vCPUs (Intel Xeon).", "r²SCAN+rVV10 single point of a slab in our DFT code, with no result as it stopped with an error, 4 runs: 778 to 1,026 s each on 16 vCPUs (Intel Xeon)."]}